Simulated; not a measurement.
{"property": "nucleation of a metal on a surface: a small cluster, flat against heaped", "metal": "In", "atoms": 2, "substrate": "monolayer 1T-HfS₂", "series": ["In clusters on monolayer 1T-HfS₂, by the number of atoms", "Clusters of 2 atoms on monolayer 1T-HfS₂, by the metal", "Clusters of 2 In atoms, by the substrate"], "slab": "It's one free-standing layer. Its cell has 48 atoms.", "method": "Plane-wave PAW DFT, with a dipole correction, a 2×2 k-mesh and 0.03 eV of Gaussian smearing, from which the energies are extrapolated to none. r²SCAN+rVV10 (cutoff 450 eV) chose the structures. PBEsol (420 eV) and rev-vdW-DF2 (420 eV) relaxed those again wherever they give a value, with no wider search. Each of these has its own lattice constant. HSE06+D3(BJ) (420 eV) gives single points on r²SCAN+rVV10's structures. In the DFT code each final energy had a search for lower electronic states with collinear spins, which doesn't try every magnetic order. There is no spin–orbit, zero-point or thermal term, and no vibrations were calculated. The free atom is in each method's lowest state, which needn't be the real atom's.", "search": "The learned potentials PET-MAD-S v1.6.0 and PET-OMat-S v1.0.0 (with D3) and a third one relaxed 366 random, grown and altered starts, and any that split or came within 4.3 Å of its periodic image was dropped. r²SCAN+rVV10 at 450 eV on a 1×1 k-mesh shifted off Γ began to relax 4 of their low structures, and went on with 3, of which 2 had the full settings. A potential also chose some of the relaxations' steps, but every structure here ends on DFT's own forces (at most 0.06 eV/Å, or 0.08 in the other relaxed methods).", "definitions": "A cluster is heaped if an atom sits on top of others, or stands over 1.2 Å above one and clearly further from the slab, so an upright one counts. Any other is called flat, and can be tilted, puckered or even three-dimensional. Either may be a saddle. One under which a bond of the slab has parted counts apart, as reacted. Reactions, alloying and defects weren't searched for. But for their difference, the energies are of the lower of flat and heaped, and a positive binding is a gain.", "known_errors": "This method missed our own marks against measurements. In r²SCAN+rVV10, dimers' binding on metals had a median error of 47% (0.09 eV; always guessing the measured median gives 34%), too strong in 6 of 14, with the right sign in 10 of 11 changes over 0.1 eV. Lone atoms' binding, nearly all on metals, had a median error of 26% (0.53 eV; always guessing the measured median gives 15%), too strong in 21 of 26, with the right sign in 48 of 62 changes over 0.1 eV. Whether the flat cluster of six is the lower gave the observed wetting in 50 of 59 pairs, and wrongly said 'wets' in 9 and 'does not wet' in 0, while guessing that metals alone are wetted gets 50. No nitride, silica or passivated face was among these. A search of twice the effort from another seed, on 25 random pairs of this sort, ended over 0.1 eV lower for 8 of 129 structures and as much higher for 1 (by at most 1.2 eV, or 11% of that one's binding against free atoms). It found 6 forms that the first hadn't, and missed 3. With a denser mesh (and a metal one layer thicker) or a wider sheet, the binding per atom of 12 clusters of four against free atoms moved by at most 0.09 eV (2%). Heaped less flat moved by at most 0.11 eV (10% of its mean size), but for one case whose new search missed the lowest heap, by 2.0 eV.", "doubts": ["Some of these results are doubtful; see the notes after them."], "energies_eV": {"heaped less flat, for the whole cluster (positive if flat is lower)": {"r²SCAN+rVV10": 1.3, "PBEsol": 1.29, "HSE06+D3(BJ)": 1.34}, "binding per atom, against lone adatoms": {"r²SCAN+rVV10": -0.09, "PBEsol": -0.09, "HSE06+D3(BJ)": -0.1}, "binding of the last atom, against a lone adatom": {"r²SCAN+rVV10": -0.18, "PBEsol": -0.18, "HSE06+D3(BJ)": -0.2}, "binding per atom, against free atoms": {"r²SCAN+rVV10": 2.17, "PBEsol": 2.42, "HSE06+D3(BJ)": 2.18}}, "agreement_on_the_sign": {"heaped less flat, for the whole cluster (positive if flat is lower)": "all 3 methods agree", "binding per atom, against lone adatoms": "all 3 methods agree"}, "changes_of_form": ["In rev-vdW-DF2 the flat cluster fell apart."], "structures_in_r²SCAN+rVV10": {"surface_cell_ang": [[14.53, 0.0], [7.27, 12.59]], "flat": {"shape": "a line", "raised_atoms": 0, "distances_between_neighbours_ang": [3.84], "each_atom's_nearest_in_the_slab_ang": ["S 2.82, S 2.86, S 2.99", "S 2.82, S 2.86, S 2.99"], "heights_over_the_clean_slab's_highest_atom_but_H_ang": [2.0, 2.0], "largest_move_of_a_slab_atom_but_H_ang": 0.21, "bader_charge_e": 1.37, "atoms'_Hirshfeld_moments_muB": [0.0, 0.0], "moment_of_the_cell_muB": 0.0, "work_function_eV": 4.28, "binding_within_the_cluster_lifted_off_and_frozen_eV": 0.99, "binding_of_that_frozen_cluster_to_the_slab_eV": 3.35, "distance_to_its_periodic_image_ang": 10.7, "atoms_from_its_middle_ang": ["In -0.96 -1.66 0.00", "In 0.96 1.66 0.00"], "nearest_slab_atoms_ang": ["S -0.89 -3.62 -2.03", "S 2.69 2.59 -2.02", "S -2.66 -0.55 -2.02", "S -0.85 2.58 -2.02", "S 0.89 -0.51 -2.05"]}, "heaped": {"shape": "a line", "raised_atoms": 1, "distances_between_neighbours_ang": [3.03], "each_atom's_nearest_in_the_slab_ang": ["S 5.14", "S 2.66, S 2.66, S 2.67"], "heights_over_the_clean_slab's_highest_atom_but_H_ang": [4.69, 1.66], "largest_move_of_a_slab_atom_but_H_ang": 0.29, "bader_charge_e": 1.11, "atoms'_Hirshfeld_moments_muB": [-0.2, -0.1], "moment_of_the_cell_muB": -0.7, "work_function_eV": 3.67, "binding_within_the_cluster_lifted_off_and_frozen_eV": 1.42, "binding_of_that_frozen_cluster_to_the_slab_eV": 1.63, "distance_to_its_periodic_image_ang": 14.5, "atoms_from_its_middle_ang": ["In 0.00 -0.02 1.51", "In 0.00 0.02 -1.51"], "nearest_slab_atoms_ang": ["S -1.76 1.05 -3.23", "S 0.01 -2.01 -3.23", "S 1.77 1.05 -3.23", "Hf 0.01 0.03 -4.91"]}}, "states_in_HSE06+D3(BJ)": {"flat": {"moment_of_the_cell_muB": 1.0, "work_function_eV": 4.08}, "heaped": {"moment_of_the_cell_muB": -1.0, "work_function_eV": 3.39}, "clean slab": {"band_edges_from_the_vacuum_on_a_3x3_mesh_through_Gamma_eV": [-7.02, -4.89]}, "D3's_part_of_heaped_less_flat_which_can_jump_with_coordination_eV": 0.22}, "lone_adatom": {"binding_against_the_free_atom_eV": {"r²SCAN+rVV10": 2.26, "PBEsol": 2.51, "rev-vdW-DF2": 2.34, "HSE06+D3(BJ)": 2.28}, "in_r²SCAN+rVV10": {"each_atom's_nearest_in_the_slab_ang": ["S 2.89, S 2.89, S 2.89"], "heights_over_the_clean_slab's_highest_atom_but_H_ang": [2.0], "largest_move_of_a_slab_atom_but_H_ang": 0.09, "bader_charge_e": 0.75, "atoms'_Hirshfeld_moments_muB": [0.0], "moment_of_the_cell_muB": 0.0, "work_function_eV": 4.58}}, "free_atom's_unpaired_electrons": {"r²SCAN+rVV10": 1.0, "PBEsol": 1.0, "rev-vdW-DF2": 1.0, "HSE06+D3(BJ)": 1.0}, "clean_slab_in_r²SCAN+rVV10": {"band_edges_from_the_vacuum_on_a_3x3_mesh_through_Gamma_eV": [-6.71, -5.08]}, "notes_on_the_results": {"doubts": ["The program questioned the state or energy of the lone adatom in HSE06+D3(BJ) (dispersion_reference_change, excitonic_instability), the flat cluster in HSE06+D3(BJ) (excitonic_instability) and the heaped cluster in HSE06+D3(BJ) (excitonic_instability)."]}, "run_times": ["relaxations with a learned potential, and not DFT, 4 runs (49 to 50 atoms): 1 to 8 s each on one shared H100.", "search for a cluster's structures on the learned potential PET-MAD-S v1.6.0, 2 runs (49 to 50 atoms): 59 to 202 s each on 8 vCPUs (AMD EPYC).", "search for a cluster's structures on the learned potential PET-OMat-S v1.0.0, 2 runs (49 to 50 atoms): 66 to 110 s each on 8 vCPUs (AMD EPYC, Intel Xeon).", "r²SCAN+rVV10 points of a first look at a cluster (first steps chosen on PET-MAD-S v1.6.0, corrected to them), in the DFT code, 3 runs (49 to 50 atoms): 17 to 18 s each on one H100.", "r²SCAN+rVV10 points of a first look at a cluster (first steps chosen on PET-OMat-S v1.0.0, corrected to them), in the DFT code, 3 runs (49 to 50 atoms): 17 to 20 s each on one H100.", "r²SCAN+rVV10 points that relax a cluster (first steps chosen on PET-MAD-S v1.6.0, corrected to them), in the DFT code (50 atoms): 15 s on one H100.", "r²SCAN+rVV10 points that relax a cluster (first steps chosen on PET-OMat-S v1.0.0, corrected to them), in the DFT code (50 atoms): 52 s on one H100.", "r²SCAN+rVV10 points that relax a cluster, with the search for lower states (first steps chosen on PET-MAD-S v1.6.0, corrected to them), in the DFT code (50 atoms): 35 s on one H100.", "r²SCAN+rVV10 points that relax a cluster, with the search for lower states (first steps chosen on PET-OMat-S v1.0.0, corrected to them), in the DFT code, 2 runs (49 to 50 atoms): 33 to 42 s each on one H100.", "PBEsol points that relax a cluster, with the search for lower states (first steps chosen on PET-MAD-S v1.6.0, corrected to them), in the DFT code (50 atoms): 21 s on one H100.", "rev-vdW-DF2 points that relax a cluster, with the search for lower states (first steps chosen on PET-MAD-S v1.6.0, corrected to them), in the DFT code (50 atoms): 38 s on one H100.", "HSE06+D3(BJ) single point of a cluster on its slab, with the search for lower states, in the DFT code, 3 runs (49 to 50 atoms): 56 to 81 s each on one H100.", "r²SCAN+rVV10 single points of a cluster lifted off its slab, with the search for lower states, in the DFT code, 2 runs (2 atoms): 11 to 17 s each on one H100.", "PBEsol points that relax a cluster, with the search for lower states (first steps chosen on PET-OMat-S v1.0.0, corrected to them), in the DFT code (50 atoms): 25 s on one H100.", "rev-vdW-DF2 points that relax a cluster, with the search for lower states (first steps chosen on PET-OMat-S v1.0.0, corrected to them), in the DFT code (50 atoms): 33 s on one H100.", "r²SCAN+rVV10 scan of a sheet's lattice constant in the DFT code (3 atoms): 15 s on 8 vCPUs (AMD EPYC).", "r²SCAN+rVV10 relaxation of a clean slab (48 atoms): 117 s on 16 vCPUs (AMD EPYC).", "test of whether clusters break a slab's bonds, on the learned potential PET-MAD-S v1.6.0 (52 atoms): 95 s on 4 vCPUs (AMD EPYC).", "test of whether clusters break a slab's bonds, on the learned potential PET-OMat-S v1.0.0 (52 atoms): 69 s on 4 vCPUs (AMD EPYC).", "drawing of a cluster's random starts, 14 runs (49 to 54 atoms): 2 to 5 s each on 4 vCPUs (AMD EPYC, Intel Xeon).", "r²SCAN+rVV10 points of a first look at a cluster, in the DFT code, 2 runs (49 atoms): 11 to 12 s each on one H100.", "r²SCAN+rVV10 points that relax a cluster, with the search for lower states, in the DFT code (49 atoms): 21 s on one H100.", "PBEsol scan of a sheet's lattice constant in the DFT code (3 atoms): 12 s on 8 vCPUs (AMD EPYC).", "PBEsol relaxation of a clean slab, 2 runs (48 atoms): 10 to 64 s each on 16 vCPUs (AMD EPYC).", "PBEsol points that relax a cluster, with the search for lower states, in the DFT code (49 atoms): 15 s on one H100.", "rev-vdW-DF2 scan of a sheet's lattice constant in the DFT code (3 atoms): 22 s on 8 vCPUs (AMD EPYC).", "rev-vdW-DF2 relaxation of a clean slab, 2 runs (48 atoms): 16 to 144 s each on 16 vCPUs (AMD EPYC).", "rev-vdW-DF2 points that relax a cluster, with the search for lower states, in the DFT code (49 atoms): 18 s on one H100.", "r²SCAN+rVV10 single point of a clean slab, with the search for lower states, in the DFT code (48 atoms): 104 s on 16 vCPUs (AMD EPYC).", "r²SCAN+rVV10 states of a free atom in the DFT code (1 atoms): 169 s on 8 vCPUs (AMD EPYC).", "r²SCAN+rVV10 single point of a clean slab, for its band edges, in the DFT code (48 atoms): 10 s on one H200.", "PBEsol single point of a clean slab, with the search for lower states, in the DFT code (48 atoms): 49 s on 16 vCPUs (AMD EPYC).", "PBEsol states of a free atom in the DFT code (1 atoms): 49 s on 8 vCPUs (AMD EPYC).", "rev-vdW-DF2 single point of a clean slab, with the search for lower states, in the DFT code (48 atoms): 61 s on 16 vCPUs (AMD EPYC).", "rev-vdW-DF2 states of a free atom in the DFT code (1 atoms): 131 s on 8 vCPUs (AMD EPYC).", "HSE06+D3(BJ) single point of a clean slab, with the search for lower states, in the DFT code (48 atoms): 37 s on one H200.", "HSE06+D3(BJ) states of a free atom in the DFT code (1 atoms): 73 s on 8 vCPUs (AMD EPYC).", "HSE06+D3(BJ) single point of a clean slab, for its band edges, in the DFT code (48 atoms): 12 s on one H200."]}